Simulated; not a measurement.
{"formula": "Cs3TaTe2S2", "space_group": "Fmm2", "property": "effective masses", "method": {"name": "r²SCAN+rVV10 without spin–orbit coupling or phonons, as the bare bands' conductivity masses, averaged over each edge's carriers at 300 K", "program": "The DFT code and BoltzTraP2 26.3.1", "known_error": "In our tests against HSE06 with spin–orbit coupling, r²SCAN's mean masses were 8% off for the electrons of 12 semiconductors and 13% off for the holes of nine, which were mostly too light."}, "notes": ["A carrier's mass is the harmonic mean over directions.", "The distance to the next band is the least at one k-point, among the states within 0.1 eV of the edge.", "Spin–orbit coupling on its heavy atoms can change the masses markedly.", "Values are capped at 50 mₑ. A heavier mass is only rough, and the interpolation's noise can make it far too light.", "Coordinates of k are in the reciprocal axes of the conventional cell.", "The remaining notes are on the crystal's structure and ground state.", "The gap in r²SCAN+rVV10 is typically 20 to 30% too narrow, by our tests.", "With spin–orbit coupling a gap in r²SCAN+rVV10 is usually too narrow, so it needn't be nearer the real one than the gap without."], "structure": {"cell": {"a": 11.642, "b": 12.873, "c": 9.03}, "sites": [["Cs", "4a", 0, 0, 0], ["Cs", "8b", 0.25, 0.25, 0.1108], ["Ta", "4a", 0, 0, 0.525], ["Te", "8c", 0, 0.1711, 0.3613], ["S", "8d", 0.1564, 0, 0.6704]], "relaxed_in": "r²SCAN+rVV10", "starting_structure": "a guess, made by putting other elements into a structure that a learned potential had relaxed, and scaling its cell"}, "values": {"electron_mass_mₑ": 1.0, "electron_masses_by_direction_mₑ": {"along b": 0.6, "along a": 1.3, "along c": 1.9}, "electron_density_of_states_mass_mₑ": 1.1, "effective_density_of_conduction_states_at_300_K_per_cm3": 3e+19, "conduction_bottom_at": "zone-boundary point k = (0, 0, 1)", "distance_to_the_next_conduction_band_eV": 0.2, "hole_mass_mₑ": 1.9, "hole_masses_by_direction_mₑ": {"along b": 1.0, "along c": 1.6, "along a": "over 50"}, "hole_density_of_states_mass_mₑ": 4.0, "effective_density_of_valence_states_at_300_K_per_cm3": 2e+20, "valence_top_at": "zone-boundary point k = (0, 0, 1)", "distance_to_the_next_valence_band_eV": 0.08}, "ground_state": {"method": "r²SCAN+rVV10", "program": "dft", "energy_above_hull_meV_per_atom": 40, "magnetic_order": "none"}, "notes_on_the_results": {"notes": ["Holes, whose edge lies at the zone-boundary point k = (0, 0, 1): 1.02 mₑ along b, 1.58 along c and 200 along a, with a harmonic mean of 1.85. Their density-of-states mass, with all bands and valleys, is 4.04 mₑ. At the edge's own wavevector, the next band lies 0.34 eV lower. Among the states within 0.1 eV of the edge, that vertical distance falls to about 0.08 eV."]}, "run_times": {"this_property": ["r²SCAN+rVV10 single point with band energies (8 atoms, 3×3×3 k-mesh, bands at 42 k-points): 25 s on 4 vCPUs (Intel Xeon).", "r²SCAN+rVV10 single point with band energies, 4 runs (8 atoms, 3×3×3 k-mesh): from 13 s to 19 s (both of those: bands at 320 k-points) on 16 vCPUs, summing to 65 s.", "BoltzTraP2, band interpolation and Boltzmann transport (8 atoms, 5 bands, 438 irreducible k-points): 6 s on 4 vCPUs (Intel Xeon).", "Together these used 19 vCPU-minutes."]}}